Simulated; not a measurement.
{"material": "P4mm PbTiO₃(100) on P-4m2 AlInP₂(100) [zincblende (110)]", "family": "junctions of semiconductors and insulators", "design": {"substrate": "AlInP2", "film": "PbTiO3", "fit": 1}, "method": "One abrupt interface between two stoichiometric slabs in vacuum, at 0 K, with the film strained to the substrate. Indices are on the axes of each space group's standard setting. Each crystal was relaxed beforehand in r²SCAN+rVV10 in VASP. The learned potential PET-MAD ranked its faces and endings, and with D3 chose the arrangement, and but for magnetic metals and some other magnets set the film's thinning and inner displacements and each slab's far face, which DFT holds as they are. r²SCAN+rVV10 in our DFT code (PAW, 480 eV, dipole correction) relaxed up to 6 Å on each side of the interface, and the same atoms of each slab alone, for up to three pairs of endings. The values are those of the pair with the highest work of separation less the cost of its two cuts, which is the potential's less what the bare slabs gain in DFT. Band edges are those of the unstrained bulk crystals in HSE06, plus any spin–orbit shift from r²SCAN in VASP, lined up by the atoms' potentials in each slab's middle, and followed to the interface along any field there.", "check_against_measurements": {"summary": "The valence offsets were compared with published measurements on 103 pairs, whatever face was measured, and the conduction offsets on 40, many of them derived from measured gaps. They were 0.91 and 0.93 eV off (root mean square). Half of the valence offsets were within 0.38 eV, but 19 missed by over 1 eV, and the worst by 3.9 eV. Sorted afterwards, those with a face that is said to be made neutral by a partly filled plane, or with a warning of a field, did no better than predicting no change, and those with a gap of over 6 eV were about 1.2 eV off. The work and the dipole are unchecked. About a fifth of the library was added after this comparison: most of its magnets, ordered alloys and semimetals, every crystal of over 24 atoms, and those with Pr, Nd or a noble gas.", "properties": {"valence offset": {"bar": "missed, with a mean error in a change of 0.92 eV, against a bar of 0.35 and 1.76 for predicting no change", "least_change_taken_as_resolved": "0.95 eV"}, "conduction offset": {"bar": "missed, with a mean error in a change of 0.70 eV, against a bar of 0.35 and 1.42 for predicting no change", "least_change_taken_as_resolved": "0.95 eV"}}}, "warnings": ["Under this face, AlInP₂'s ordered cell has planes with unlike shares of In and Al, where a random alloy's are alike. So its bare levels and the values belong to this ordering and ending, and needn't be the alloy's.", "AlInP₂ is a small ordered cell, which stands for a crystal whose mixed atoms are usually disordered. Its gap and band edges may differ from a random one's by a few tenths of an eV.", "Nothing tests how far the two crystals would react in time, or whether this interface could be grown. Other faces, endings or oxygen contents can give very different values."], "substrate": {"formula": "AlInP2", "space_group": "P-4m2", "lattice_lengths_A": [4.0, 4.0, 5.688], "face": "(100)", "cells_in_the_ending": 1, "outer_planes_before_relaxing": "AlP, InP at 2.0 Å", "on_the_relaxed_bare_face": "each element's outermost atom lies at a depth of 0.0 Å for P, 0.7 Å for Al and 2.1 Å for In", "hse06_gap_eV": 2.19, "r2scan_rvv10_gap_without_spin_orbit_coupling_eV": 1.84, "spin_orbit_coupling_included": true, "bare_ionisation_energy_eV": 5.96, "bare_electron_affinity_eV": 3.77}, "film": {"formula": "PbTiO3", "space_group": "P4mm", "lattice_lengths_A": [3.895, 3.895, 4.133], "face": "(100)", "cells_in_the_ending": 1, "outer_planes_before_relaxing": "TiO₂, PbO at 1.9 Å", "on_the_relaxed_bare_face": "each element's outermost atom lies at a depth of 0.0 Å for O, 0.2 Å for Ti and 1.9 Å for Pb", "note": "The lattice lengths are the unstrained crystal's, and the bare levels the strained film's.", "hse06_gap_eV": 2.86, "r2scan_rvv10_gap_without_spin_orbit_coupling_eV": 2.0, "spin_orbit_coupling_included": true, "bare_ionisation_energy_eV": 6.27, "bare_electron_affinity_eV": 3.41}, "fit": "3 cells of PbTiO₃(100) on 2 of AlInP₂(100), with [001] along [010], in 45.5 Å² and 115 atoms; the film is strained by −2.6% and −3.2% in the plane and +2.5% along its normal", "values": {"valence_offset_eV": -1.44, "conduction_offset_eV": -0.77, "work_of_separation_J_per_m2": 1.06, "shortest_distance_across_A": 1.84, "interface_dipole_eV": -1.13, "alignment": "staggered (type II), with the lower conduction edge in PbTiO₃ and the higher valence edge in AlInP₂"}, "standard_errors": {}, "definitions": {"valence_offset_eV": "The film's valence edge less the substrate's.", "conduction_offset_eV": "The film's conduction edge less the substrate's.", "work_of_separation_J_per_m2": "The energy to part the interface into two relaxed slabs, with the film still strained.", "shortest_distance_across_A": "The shortest distance between an atom of the substrate and one of the film.", "interface_dipole_eV": "How far joining raises the film's levels against the substrate's, from where a common vacuum level puts them."}, "search": ["the learned potential PET-MAD, with D3's dispersion, relaxed 64 placings of 4 pairs of endings, and has a work of separation of 1.01 J/m² for this one", "AlInP₂ ends, before relaxing and in one cell of its face, in AlP, InP at 2.0 Å", "PbTiO₃ ends, before relaxing and in one cell of its face, in TiO₂, PbO at 1.9 Å", "AlInP₂'s indices are on its ordered cell's axes, and its (100) is the (110) face of its parent zincblende"], "other_endings": ["in the same DFT with PbTiO₃ ending in PbO, TiO₂ at 1.9 Å, which ranks 0.15 J/m² behind: valence offset −1.74 eV, conduction offset −1.07 eV, dipole −2.72 eV and work of separation 0.91 J/m², with a bare ionisation energy of 4.98 eV for PbTiO₃ and O–Al nearest across (its joined cell's furthest atom, of O, moved 1.52 Å; less sure, for a rearranged joined cell and the start of a reaction or of mixing)", "in the same DFT with AlInP₂ ending in InP, AlP at 2.0 Å, which ranks 0.29 J/m² behind: valence offset −0.86 eV, conduction offset −0.19 eV, dipole −0.37 eV and work of separation 0.77 J/m², with a bare ionisation energy of 5.78 eV for AlInP₂ and O–In nearest across (its joined cell's furthest atom, of O, moved 0.37 Å)"], "bonding": "shortest distance across 1.84 Å (O–Al, the film's atom first); contacts within 1.17 times their covalent radii and 0.7 Å of both atoms' shortest: O–Al 4.4 per nm² at 1.84–1.89 Å, Ti–P 4.4 per nm² at 2.47–2.53 Å", "structure": {"cell_A": [[4.0, 0.0, 0.0], [0.0, 11.376, 0.0], [0.0, 0.0, 51.84]], "symbols": "In P Al P In P Al P In P Al P In P Al P In P Al P In P Al P In P Al P In P Al P In P Al P In P Al P Pb O Ti O O Pb O Ti O O Pb O Ti O O Pb O Ti O O Pb O Ti O O Pb O Ti O O Pb O Ti O O Pb O Ti O O Pb O Ti O O Pb O Ti O O Pb O Ti O O Pb O Ti O O Pb O Ti O O Pb O Ti O O Pb O Ti O O", "substrate_atoms": 40, "positions_from_the_learned_potential_A": [[3.99, 10.95, 7.4], [1.99, 3.94, 6.82], [2.0, 2.82, 8.91], [4.0, 1.53, 8.96], [0.0, 11.36, 11.0], [2.0, 4.11, 10.95], [2.0, 2.84, 12.97], [0.0, 1.55, 12.97], [0.0, 0.0, 14.97], [2.0, 4.14, 14.97], [2.0, 2.84, 16.97], [0.0, 1.55, 16.97], [0.0, 0.0, 18.97], [2.0, 4.14, 18.97], [2.0, 2.86, 21.02], [4.0, 1.55, 20.96], [0.0, 11.25, 22.87], [1.99, 4.24, 22.99], [1.98, 2.72, 24.83], [3.99, 1.64, 24.61], [3.99, 5.27, 7.4], [1.99, 9.63, 6.82], [2.0, 8.51, 8.91], [4.0, 7.22, 8.96], [0.0, 5.67, 11.0], [2.0, 9.79, 10.95], [2.0, 8.53, 12.97], [0.0, 7.24, 12.97], [0.0, 5.69, 14.97], [2.0, 9.83, 14.97], [2.0, 8.53, 16.97], [0.0, 7.24, 16.97], [0.0, 5.69, 18.97], [2.0, 9.83, 18.97], [2.0, 8.52, 20.96], [4.0, 7.26, 20.92], [4.0, 5.75, 22.94], [2.0, 9.75, 22.99], [2.01, 8.49, 25.05], [0.01, 7.21, 24.95], [1.5, 4.1, 45.02], [0.08, 5.99, 45.01], [3.79, 6.0, 43.13], [2.01, 5.98, 43.12], [0.12, 4.1, 43.1], [1.66, 4.13, 41.06], [0.06, 5.98, 41.08], [3.8, 6.03, 39.1], [2.02, 5.94, 39.1], [0.09, 4.09, 39.1], [1.68, 4.17, 37.11], [0.05, 5.97, 37.11], [3.8, 6.03, 35.11], [2.02, 5.94, 35.11], [0.09, 4.09, 35.11], [1.68, 4.17, 33.11], [0.05, 5.97, 33.11], [3.82, 5.99, 31.13], [2.02, 5.98, 31.13], [0.09, 4.08, 31.16], [1.7, 4.11, 29.0], [0.08, 5.91, 29.18], [3.82, 5.98, 27.16], [2.03, 6.03, 27.28], [0.05, 4.13, 27.02], [1.5, 7.89, 45.02], [0.08, 9.78, 45.01], [3.79, 9.79, 43.13], [2.01, 9.78, 43.12], [0.12, 7.89, 43.1], [1.66, 7.92, 41.06], [0.06, 9.77, 41.08], [3.8, 9.82, 39.1], [2.02, 9.73, 39.1], [0.09, 7.88, 39.1], [1.68, 7.96, 37.11], [0.05, 9.76, 37.11], [3.8, 9.82, 35.11], [2.02, 9.73, 35.11], [0.09, 7.88, 35.11], [1.68, 7.96, 33.11], [0.05, 9.76, 33.11], [3.79, 9.78, 31.16], [2.0, 9.82, 31.14], [0.07, 7.9, 31.12], [1.76, 7.74, 29.13], [3.94, 9.89, 29.15], [3.82, 9.78, 27.31], [2.06, 9.56, 26.55], [0.06, 7.95, 27.54], [1.5, 0.31, 45.02], [0.08, 2.2, 45.01], [3.79, 2.2, 43.13], [2.01, 2.19, 43.12], [0.12, 0.3, 43.1], [1.66, 0.34, 41.06], [0.06, 2.19, 41.08], [3.8, 2.24, 39.1], [2.02, 2.14, 39.1], [0.09, 0.3, 39.1], [1.68, 0.38, 37.11], [0.05, 2.18, 37.11], [3.8, 2.24, 35.11], [2.02, 2.14, 35.11], [0.09, 0.3, 35.11], [1.68, 0.38, 33.11], [0.05, 2.18, 33.11], [3.81, 2.24, 31.14], [2.02, 2.18, 31.08], [0.1, 0.32, 31.11], [1.65, 0.39, 29.24], [0.06, 2.22, 29.04], [3.86, 2.17, 27.03], [2.02, 2.42, 26.7], [0.07, 0.26, 27.25]], "relaxed_positions_A": [[3.99, 10.95, 7.4], [1.99, 3.94, 6.82], [2.0, 2.82, 8.91], [4.0, 1.53, 8.96], [0.0, 11.36, 11.0], [2.0, 4.11, 10.95], [2.0, 2.84, 12.97], [0.0, 1.55, 12.97], [0.0, 0.0, 14.97], [2.0, 4.14, 14.97], [2.0, 2.84, 16.97], [0.0, 1.55, 16.97], [0.0, 0.0, 18.97], [2.0, 4.14, 18.97], [2.0, 2.88, 21.02], [4.0, 1.56, 20.96], [-0.01, 11.26, 22.85], [1.99, 4.22, 23.03], [1.98, 2.7, 24.89], [3.99, 1.6, 24.67], [3.99, 5.27, 7.4], [1.99, 9.63, 6.82], [2.0, 8.51, 8.91], [4.0, 7.22, 8.96], [0.0, 5.67, 11.0], [2.0, 9.79, 10.95], [2.0, 8.53, 12.97], [0.0, 7.24, 12.97], [0.0, 5.69, 14.97], [2.0, 9.83, 14.97], [2.0, 8.53, 16.97], [0.0, 7.24, 16.97], [0.0, 5.69, 18.97], [2.0, 9.83, 18.97], [1.99, 8.52, 20.96], [3.99, 7.25, 20.94], [3.99, 5.74, 22.95], [1.99, 9.75, 23.0], [2.0, 8.52, 25.07], [0.0, 7.23, 24.97], [1.52, 4.09, 45.05], [0.09, 5.98, 45.05], [3.8, 5.98, 43.16], [2.02, 5.97, 43.15], [0.14, 4.08, 43.13], [1.68, 4.12, 41.09], [0.07, 5.97, 41.11], [3.82, 6.01, 39.14], [2.03, 5.92, 39.14], [0.1, 4.07, 39.13], [1.69, 4.15, 37.14], [0.06, 5.96, 37.14], [3.82, 6.01, 35.14], [2.03, 5.92, 35.14], [0.1, 4.07, 35.14], [1.69, 4.15, 33.15], [0.06, 5.96, 33.14], [3.83, 5.97, 31.15], [2.03, 5.96, 31.16], [0.1, 4.06, 31.2], [1.73, 4.13, 28.99], [0.08, 5.89, 29.22], [3.82, 5.99, 27.17], [2.03, 6.02, 27.3], [0.05, 4.12, 27.05], [1.52, 7.88, 45.05], [0.09, 9.77, 45.05], [3.8, 9.77, 43.16], [2.02, 9.76, 43.15], [0.14, 7.87, 43.13], [1.68, 7.91, 41.09], [0.07, 9.76, 41.11], [3.82, 9.8, 39.14], [2.03, 9.71, 39.14], [0.1, 7.86, 39.13], [1.69, 7.94, 37.14], [0.06, 9.75, 37.14], [3.82, 9.8, 35.14], [2.03, 9.71, 35.14], [0.1, 7.86, 35.14], [1.69, 7.94, 33.15], [0.06, 9.75, 33.14], [3.81, 9.77, 31.18], [2.02, 9.8, 31.16], [0.08, 7.88, 31.15], [1.78, 7.75, 29.16], [3.98, 9.87, 29.18], [3.84, 9.77, 27.33], [2.04, 9.56, 26.58], [0.04, 7.93, 27.59], [1.52, 0.29, 45.05], [0.09, 2.18, 45.05], [3.8, 2.19, 43.16], [2.02, 2.18, 43.15], [0.14, 0.29, 43.13], [1.68, 0.32, 41.09], [0.07, 2.17, 41.11], [3.82, 2.22, 39.14], [2.03, 2.13, 39.14], [0.1, 0.28, 39.13], [1.69, 0.36, 37.14], [0.06, 2.16, 37.14], [3.82, 2.22, 35.14], [2.03, 2.13, 35.14], [0.1, 0.28, 35.14], [1.69, 0.36, 33.15], [0.06, 2.16, 33.14], [3.82, 2.23, 31.15], [2.03, 2.16, 31.11], [0.11, 0.31, 31.15], [1.67, 0.37, 29.25], [0.05, 2.18, 29.07], [3.87, 2.17, 27.07], [2.02, 2.41, 26.75], [0.07, 0.23, 27.27]], "largest_force_eV_per_A": 0.03}, "run_times": ["structure search with the learned potential PET-MAD and D3 (115 atoms): 260 s on 16 vCPUs (Intel Xeon).", "r²SCAN+rVV10 potentials and edges of a bulk crystal in our DFT code, 2 runs (4 to 5 atoms): 4 to 5 s each on 16 vCPUs (AMD EPYC).", "HSE06 band edges of a bulk crystal in our DFT code, 2 runs (4 to 5 atoms): 7 to 10 s each on 16 vCPUs (AMD EPYC).", "r²SCAN+rVV10 relaxation of a slab in our DFT code, 7 runs (40 to 115 atoms): 29 to 737 s each on 16 vCPUs (AMD EPYC, Intel Xeon).", "r²SCAN+rVV10 single point of a slab in our DFT code, 7 runs (40 to 115 atoms): 27 to 121 s each on 16 vCPUs (AMD EPYC)."]}